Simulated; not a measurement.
{"material": "Fm-3m InTe(110) on R3m GeTe(11-20)", "family": "metals on semiconductors and insulators", "design": {"substrate": "GeTe", "film": "InTe", "fit": 1}, "method": "One abrupt interface between two stoichiometric slabs in vacuum, at 0 K, with the film strained to the substrate. Indices are on the axes of each space group's standard setting. Each crystal was relaxed beforehand in r²SCAN+rVV10 in VASP. The learned potential PET-MAD ranked its faces and endings, and with D3 chose the arrangement, and but for magnetic metals and some other magnets set the film's thinning and inner displacements and each slab's far face, which DFT holds as they are. r²SCAN+rVV10 in our DFT code (PAW, 480 eV, dipole correction) relaxed up to 6 Å on each side of the interface, and the same atoms of each slab alone, for up to three pairs of endings. The values are those of the pair with the highest work of separation less the cost of its two cuts, which is the potential's. Band edges are those of the unstrained bulk crystals in HSE06, plus any spin–orbit shift, lined up by the atoms' potentials in each slab's middle, and followed to the interface along any field there. The spin–orbit shifts of GeTe are HSE06's own, on that build. They're how far the whole zone's edges move, against the mean potential, when the coupling is turned on.", "check_against_measurements": {"summary": "The barriers were compared with published measurements on 249 pairs, whatever face was measured and with a pair's two barriers related by its measured gap, and were 0.45 eV off for electrons and 0.53 for holes (root mean square), with the largest misses on wide gaps. Their differences between two substrates under one metal beat predicting none, though for electrons only narrowly without the gaps of over 5 eV, but those between two metals on one substrate didn't: they were 0.44 eV off against 0.38, though 70% of those measured at 0.2 eV or more had the right sign. The works were compared with those of 62 pairs, mostly from liquid drops on ceramics or glass and then raised by 28% (the median by which the solid metals' calculated surface energies exceed their liquids' measured surface tensions), and were 0.76 J/m² too high on average, most of all on nitrides, SiC and diamond, and their differences were worse than predicting none (1.04 against 0.54 J/m²). The dipole is unchecked. Where two metals' barriers were calculated to differ by 0.65 eV or more, the measured difference was typically a third of that, so a ranking of metals is the calculation's, and may not hold in real contacts. The 25 electron barriers that were calculated at 0.6 eV or less, with 1.5 eV or more for holes, were 0.5 eV too low on average. About a fifth of the library was added after this comparison: most of its magnets, ordered alloys and semimetals, every crystal of over 24 atoms, and those with Pr, Nd or a noble gas. Eleven electron barriers with those metals, seven of them Cr's, were then 0.77 eV off, or 0.43 without Cr on BN, which was 2.2 eV too low. Three more were stopped unfinished.", "properties": {"electron barrier": {"bar": "missed, with an error in a change of substrate of 0.63 eV, against a bar of 0.40 and 1.31 for predicting no change", "least_change_taken_as_resolved": "0.65 eV"}, "hole barrier": {"bar": "missed, with an error in a change of substrate of 0.80 eV, against a bar of 0.40 and 1.71 for predicting no change", "least_change_taken_as_resolved": "0.8 eV"}}, "failed": {"a barrier's change between two metals on one substrate": "an error of 0.44 eV, against a bar of 0.40 and 0.38 for predicting no change", "work of separation": "an error in a change of 1.04 J/m², against a bar of 0.45 and 0.54 for predicting no change"}}, "known_limit": "Against measurements of liquid metals on crystals with a gap, this method's works of separation did worse than predicting no change. They are those of ideal, clean faces, and can be many times the measured ones, above all on diamond, SiC and nitrides. Our DFT code often warns that a k-mesh, which is shifted off Γ, lacks the crystal's symmetry. For 107 bulk crystals with that warning, the HSE06 gaps were within 0.1 eV of VASP's. Its effect on the slabs is untested.", "warnings": ["Nothing tests how far the two crystals would react in time, or whether this interface could be grown. Other faces, endings or oxygen contents can give very different values."], "caution": "Some of these results are doubtful; see the notes after them.", "substrate": {"formula": "GeTe", "space_group": "R3m", "lattice_lengths_A": [4.177, 4.177, 10.751], "face": "(11-20)", "cells_in_the_ending": 1, "outer_planes_before_relaxing": "GeTe, GeTe at 2.1 Å", "on_the_relaxed_bare_face": "each element's outermost atom lies at a depth of 0.0 Å for Te and 0.2 Å for Ge", "hse06_gap_eV": 0.6, "r2scan_rvv10_gap_without_spin_orbit_coupling_eV": 0.55, "spin_orbit_coupling_included": true, "bare_ionisation_energy_eV": 4.68, "bare_electron_affinity_eV": 4.08}, "film": {"formula": "InTe", "space_group": "Fm-3m", "lattice_lengths_A": [6.197, 6.197, 6.197], "face": "(110)", "cells_in_the_ending": 1, "outer_planes_before_relaxing": "InTe, InTe at 2.2 Å", "on_the_relaxed_bare_face": "each element's outermost atom lies at a depth of 0.0 Å for Te and 0.4 Å for In", "note": "The lattice lengths are the unstrained crystal's, and the bare levels the strained film's.", "bare_work_function_eV": 4.43}, "fit": "1 cell of InTe(110) on 1 of GeTe(11-20), with [1-10] along [1-10-1], in 25.9 Å² and 34 atoms; the film is strained by +0.2% and −4.7% in the plane and +2.5% along its normal", "values": {"electron_barrier_eV": 0.45, "hole_barrier_eV": 0.15, "work_of_separation_J_per_m2": 0.83, "shortest_distance_across_A": 2.87, "interface_dipole_eV": -0.09}, "standard_errors": {}, "definitions": {"electron_barrier_eV": "The substrate's conduction edge less the Fermi level.", "hole_barrier_eV": "The Fermi level less the substrate's valence edge.", "work_of_separation_J_per_m2": "The energy to part the interface into two relaxed slabs, with the film still strained.", "shortest_distance_across_A": "The shortest distance between an atom of the substrate and one of the film.", "interface_dipole_eV": "How far joining raises the film's levels against the substrate's, from where a common vacuum level puts them."}, "search": ["the learned potential PET-MAD, with D3's dispersion, relaxed 32 placings, and has a work of separation of 0.86 J/m² for this one", "GeTe ends, before relaxing and in one cell of its face, in GeTe, GeTe at 2.1 Å", "InTe ends, before relaxing and in one cell of its face, in InTe, InTe at 2.2 Å"], "other_endings": [], "bonding": "shortest distance across 2.87 Å (Te–Ge, the film's atom first); contacts within 1.17 times their covalent radii and 0.7 Å of both atoms' shortest: Te–Ge 3.9 per nm² at 2.87 Å, In–Te 7.7 per nm² at 3.07–3.17 Å", "structure": {"cell_A": [[4.32, 0.0, 0.0], [0.281, 6.002, 0.0], [0.0, 0.0, 48.0]], "symbols": "Ge Te Ge Te Ge Te Ge Te Ge Te Ge Te Ge Te Ge Te Ge Te Ge Te Ge Te In Te In Te In Te In Te In Te In Te", "substrate_atoms": 22, "positions_from_the_learned_potential_A": [[4.02, 0.07, 7.04], [4.1, 2.76, 6.77], [2.08, 2.94, 8.65], [2.08, 5.78, 8.84], [4.23, 0.08, 11.11], [4.14, 2.79, 11.03], [2.28, 2.99, 13.1], [2.13, 5.79, 13.1], [4.58, 5.99, 15.18], [4.15, 2.79, 15.18], [2.28, 2.99, 17.27], [2.13, 5.79, 17.27], [4.58, 5.99, 19.36], [4.15, 2.79, 19.36], [2.28, 2.99, 21.45], [2.13, 5.79, 21.45], [4.55, 6.0, 23.55], [4.15, 2.8, 23.56], [2.2, 2.98, 25.64], [2.11, 5.79, 25.66], [4.47, 5.99, 27.71], [4.13, 2.78, 27.74], [4.29, 5.92, 40.87], [4.15, 2.92, 41.23], [2.0, 2.92, 39.13], [2.13, 5.92, 38.71], [4.29, 5.93, 36.53], [4.15, 2.93, 36.61], [2.0, 2.92, 34.48], [2.1, 5.92, 34.3], [4.3, 5.92, 32.08], [4.11, 2.91, 32.19], [2.03, 2.91, 29.96], [2.08, 5.89, 29.86]], "relaxed_positions_A": [[4.02, 0.07, 7.04], [4.1, 2.76, 6.77], [2.08, 2.94, 8.65], [2.08, 5.78, 8.84], [4.23, 0.08, 11.11], [4.14, 2.79, 11.03], [2.28, 2.99, 13.1], [2.13, 5.79, 13.1], [4.58, 5.99, 15.18], [4.15, 2.79, 15.18], [2.28, 2.99, 17.27], [2.13, 5.79, 17.27], [4.58, 5.99, 19.36], [4.15, 2.79, 19.36], [2.28, 2.99, 21.45], [2.13, 5.79, 21.45], [4.55, 5.99, 23.54], [4.16, 2.8, 23.54], [2.21, 2.99, 25.6], [2.13, 5.79, 25.62], [4.48, 5.99, 27.68], [4.11, 2.78, 27.74], [4.31, 5.91, 40.88], [4.17, 2.91, 41.24], [2.02, 2.91, 39.14], [2.15, 5.91, 38.72], [4.31, 5.92, 36.53], [4.17, 2.92, 36.62], [2.02, 2.92, 34.5], [2.11, 5.92, 34.31], [4.3, 5.91, 32.05], [4.11, 2.91, 32.18], [2.02, 2.91, 29.98], [2.07, 5.89, 29.82]], "largest_force_eV_per_A": 0.02}, "notes_on_the_results": {"warnings": ["The comparison with measurements had no search of the whole zone, and took every spin–orbit shift from r²SCAN, so it doesn't test how the edges of GeTe are found here."]}, "run_times": ["structure search with the learned potential PET-MAD and D3 (34 atoms): 89 s on 16 vCPUs (AMD EPYC).", "r²SCAN+rVV10 potentials and edges of a bulk crystal in our DFT code (2 atoms): 11 s on 16 vCPUs (AMD EPYC).", "HSE06 band edges of a bulk crystal in our DFT code (2 atoms): 11 s on 16 vCPUs (AMD EPYC).", "r²SCAN+rVV10 relaxation of a slab in our DFT code, 3 runs (12 to 34 atoms): 30 to 71 s each on 16 vCPUs (AMD EPYC, Intel Xeon).", "r²SCAN+rVV10 single point of a slab in our DFT code, 3 runs (12 to 34 atoms): 16 to 75 s each on 16 vCPUs (AMD EPYC, Intel Xeon).", "HSE06 band edges of GeTe, at listed points and over the zone, in our DFT code (2 atoms): 11 s on 16 vCPUs (AMD EPYC).", "HSE06 band edges of GeTe over the zone, without and with spin–orbit coupling, each started from r²SCAN, in our DFT code (2 atoms): 110 s on 16 vCPUs (Intel Xeon)."]}